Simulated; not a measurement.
{"film": "amorphous In–W–Zn oxide (In:W:Zn = 3:1:2)", "defect": "an oxygen vacancy", "series": "Oxygen vacancies in amorphous In–W–Zn oxide (In:W:Zn = 3:1:2), from site to site", "method": "Plane-wave PAW DFT in our DFT code, at the one k-point (¼, ¼, ¼) and at the film's own fixed lattice. r²SCAN found the structures, with the middle of a smooth cutoff at 330 eV in the searches and then at 540 eV. HSE06, DD-PBE0 and HISS are single points at those structures, at 510 eV. DD-PBE0 has 1/ε∞ = 0.254 of exact exchange, by the film's calculated ε∞, and HISS is a double range-separated hybrid. An even number of electrons was relaxed without spin, and then tested for a lower magnetic state in r²SCAN, but in the hybrids' single points only at saddles with a narrow gap, and where W has about a fifth or more of r²SCAN's highest filled level. \"HSE06, relaxed\" is no single point, but has each structure converged again in HSE06. At each charge DFT relaxed starting structures about the site, and for a full shell that stayed there a learned potential proposed more. The lowest form at the site was taken, which needn't be the lowest in the cell. Where hops were searched, it then settled, step by step, into any lower minimum that it reaches with its electrons kept, either over less than 0.2 eV or, if that minimum is no hop away, by a way no higher than its lowest hop. Values are for the settled form unless they say otherwise. No search was made for single electrons on one or two W ions, which r²SCAN may not hold. A vacancy lies at that O site of the perfect film which is left over when all O are matched to those by the least movement, so it can move while trapped electrons stay on some of the same metals. An ionised one often settles at another site, and its main level then includes that move. Annealing, which wasn't done, would let an ionised one find lower sites and the glass close up further about it, and so raise its levels. Where no other start held two electrons, some moved metals or an O by 1 to 3 Å to make room for them, and how fast such a form arises is unknown. A hop moves an O or H by over 1.5 Å to another site, or changes what an H is bonded to. It keeps any trapped electrons at every minimum and saddle on its way, and in r²SCAN has a barrier back of at least 0.15 eV. Its barrier is r²SCAN's highest saddle over the start, with no zero-point energy or correction for images. Where it has several, those within 0.1 eV of that one were tested too, and some lower ones, as where its prefactor is large. Its rate adds the waiting time over any of them that lengthens the wait by a quarter or more in some method. An untested one may still be the slowest. A rate is along that one way, and counts no time in any minimum but the start. A hop's end may fall further. A single hop may be undone, so these aren't the activation energies of diffusion. Climbing-image nudged elastic bands (NEBs) ran towards the likeliest neighbouring minima. A saddle was sought at each hump, and any that converged was relaxed down both sides, until saddles, or NEBs with no hump, joined the two ends, or a few rounds had run. The lowest hops found are given, with each sort of end in turn. Rates are from harmonic transition-state theory with quantum modes and no thermal expansion, times Skodje and Truhlar's tunnelling factor for a parabolic barrier. A prefactor is one saddle's rate divided by exp(−barrier/kT), so it includes the zero-point energy, which the barrier leaves out. Every method's rate has r²SCAN's prefactor, in which any other mode within 15 cm⁻¹ of zero counts as 15. The modes are the whole cell's, at the lower cutoff. Structures and charges are r²SCAN's. A metal counts as bonded to O and to H within 2.65 and 2.45 Å for In, 2.55 and 2.25 Å for W and 2.5 and 2.25 Å for Zn. A bond to O is broken or made if it passes that by 0.15 Å on both sides. Coordinates are in Å from the O, the vacant site, the H or the middle of two H.", "film's_making": "The film is modelled by 6 cubic and periodic cells of 155 atoms, with no surface and no hydrogen of their own. They're fully oxidised (In at +3, W at +6, Zn at +2), so no cation dopes them, and they have no carriers. A learned potential cooled each from a melt, at 30 K/ps from 1,900 to 700 K, at no pressure. Its cations began mixed at random, and cells so small can't show whether they would separate. r²SCAN relaxed the cells to zero pressure, though a cube keeps a shear stress, mostly of 1 to 2 GPa, and aged them: it put a vacancy (neutral, and +2) or a proton at each O, or a hydride beside each metal atom, relaxed, undid that and relaxed again, and kept forms that were over 0.04 eV lower with no O–O or metal–metal bond. A wider search can still find lower ones. A sputtered or ALD film isn't made so, and its structure may differ.", "known_errors": "A random sample of defects was repeated, across some tens of amorphous oxides of In or Sn with various other cations. At the same structures, 55 r²SCAN barriers differed in VASP by 0.04 eV (root mean square; 5% of their mean). Against the RPA at the same structures, 227 barriers differed by 14% of their mean in r²SCAN, 8% in HSE06, 7% in DD-PBE0 and 18% in HISS (root mean squares). On average r²SCAN's were 7% lower, and HISS's 7% higher. The following tests are of the same methods in amorphous In–Ga–Zn oxides, and not in this film. At 34 sites r²SCAN's search was repeated with twice the effort and another seed. Of their 50 lowest barriers, 37 stayed within 0.05 eV. The rest moved by a median of 24%, and three several-fold, mostly as the defect began in another form. At the full cutoff and with opposite finite differences, 12 hops' r²SCAN prefactors moved by 0.08 of a decade (root mean square; 20%), but the harmonic approximation itself wasn't tested. Converged again in cells eight times as large, in r²SCAN at the lower cutoff, 61 barriers moved by 0.10 eV (root mean square; 12% of their mean), and most where the defect rearranges the film widely. Nine more had saddles whose filled level lay over r²SCAN's conduction edge or within 0.3 eV of it, and at least four of those ionised. Even with their electrons kept at the defect, the nine fell by 25% on average (17% in HSE06 at those structures), and two by over 75%. ", "lab_check": "Nothing that this method gives for defects in this film has been checked against measurements. Against six measured amorphous oxides with Sn or Mg, HSE06's gaps were on average 31% too narrow, and HISS's and DD-PBE0's 12 and 15% off (root mean squares). What follows is of the same method in oxides of In, Ga and Zn alone. We found no measured barrier or rate that is known to be this defect's, so these values are unchecked. Models of films' anneals and transistors' drift that were built on like calculations have missed their tests against measurements.", "cell": {"atoms": "In30 W10 Zn20 O95", "side_Å": 12.64, "film's_density_g/cm³": 6.67}, "site": "cell 2, site 113 (In4), an O that was chosen at random, apart from its cell's others, but its defect then led to a lower form of the cell, in which it needn't be a typical one", "charges": [{"charge": "+2", "start": {"vacant_O_site_in_the_perfect_film,_which_isn't_the_chosen_one": {"its_metals_(and_how_many_O_each_has)": "Zn at 2.02 Å (4 O), W at 2.09 Å (6 O), In at 2.26 Å (5 O), In at 2.27 Å (6 O)", "electron's_potential_energy_over_the_mean_at_O_eV": 0.35}}, "search": "11 relaxations at neighbouring places, 41 NEBs and 46 saddles, after pooling with another search in this cell", "hops": [{"hop": "the vacancy moves", "saddles_on_the_way": 4, "film's_change": {"furthest_move": "O by 2.57 Å", "move_over_0.5_Å": "11 O, 4 Zn and 4 In", "bonds_broken": "9 In–O, 2 W–O and 4 Zn–O", "bonds_made": "11 In–O and 5 Zn–O"}, "saddle": {"its_unstable_mode_moves_most": "O", "moving_O's_metals": "In at 2.05 Å (6 O), In at 2.07 Å (5 O), In at 2.17 Å (6 O)", "atoms_within_3.5_Å_of_the_moving_O_xyz": "O 0.00 0.00 0.00; In -0.92 -1.73 -0.58; In 1.71 1.02 0.57; In -1.68 1.36 0.22; O 0.33 2.42 1.22; O -2.55 -0.11 -1.06; O -1.27 -1.59 1.95; O -0.76 2.23 -1.64; O 1.80 -0.37 2.32; W 0.48 1.35 -2.69; O 1.70 2.25 -1.27; O 1.75 0.05 -2.57; W 0.32 -1.40 2.77; O 0.95 -2.83 -0.99; O 1.05 -2.81 1.75", "imaginary_wavenumber_cm⁻¹": 87}, "end": {"metals_about_the_emptied_site": "InW"}, "end_over_the_start_eV": {"r²SCAN": 0.37, "HSE06": 0.58, "DD-PBE0": 0.58, "HISS": 0.8, "HSE06, relaxed": 0.58}, "barrier_eV": {"HSE06": 1.11, "DD-PBE0": 1.11, "HISS": 1.26, "HSE06, relaxed": 1.08}, "barrier's_range_across_methods": {"eV": 0.29, "percent_of_their_mean": 26}, "zero-point_change_eV": -0.09, "rates": {"100 °C": {"prefactor_THz": 13000.0, "log10_of_the_rate_per_second": {"r²SCAN": 3.1, "HSE06": 1.2, "DD-PBE0": 1.2, "HISS": -0.9, "HSE06, relaxed": 1.5}, "range_in_decades": 3.9}, "250 °C": {"prefactor_THz": 11000.0, "log10_of_the_rate_per_second": {"r²SCAN": 6.7, "HSE06": 5.4, "DD-PBE0": 5.4, "HISS": 3.9, "HSE06, relaxed": 5.6}, "range_in_decades": 2.8}, "400 °C": {"prefactor_THz": 9900.0, "log10_of_the_rate_per_second": {"r²SCAN": 8.8, "HSE06": 7.7, "DD-PBE0": 7.7, "HISS": 6.6, "HSE06, relaxed": 7.9}, "range_in_decades": 2.2}}, "notes": ["Its prefactor is unusually large, as the modes are much softer at the saddle. The harmonic rate may be too high, or another of its saddles may limit it."]}, {"hop": "the vacancy moves", "saddles_on_the_way": 1, "film's_change": {"furthest_move": "O by 3.27 Å", "move_over_0.5_Å": "8 O, 1 Zn and 3 In", "bonds_broken": "4 In–O and 2 Zn–O", "bonds_made": "5 In–O and 2 Zn–O"}, "saddle": {"its_unstable_mode_moves_most": "O", "moving_O's_metals": "In at 2.04 Å (5 O), Zn at 2.08 Å (5 O), In at 2.45 Å (5 O), In at 2.48 Å (5 O)", "atoms_within_3.5_Å_of_the_moving_O_xyz": "O 0.00 0.00 0.00; In 1.92 -0.19 -0.68; Zn -0.78 -0.37 -1.89; In 0.45 2.39 0.33; In -0.46 -1.49 1.93; O -1.10 1.80 1.73; O 1.08 -1.18 -2.35; O 1.20 -0.45 2.54; O -2.34 -1.29 1.15; O 2.15 1.56 1.19; O -2.64 0.07 -1.30; In -2.75 0.71 0.79; O 1.13 2.22 -1.70", "imaginary_wavenumber_cm⁻¹": 88}, "end": {"metals_about_the_emptied_site": "In3"}, "end_over_the_start_eV": {"r²SCAN": 0.36, "HSE06": 0.37, "DD-PBE0": 0.37, "HISS": 0.4, "HSE06, relaxed": 0.36}, "barrier_eV": {"HSE06": 1.07, "DD-PBE0": 1.07, "HISS": 1.07, "HSE06, relaxed": 1.07}, "barrier's_range_across_methods": {"eV": 0.04, "percent_of_their_mean": 3}, "zero-point_change_eV": 0.0, "rates": {"100 °C": {"prefactor_THz": 5.2, "log10_of_the_rate_per_second": {"r²SCAN": -2.2, "HSE06": -1.8, "DD-PBE0": -1.8, "HISS": -1.7, "HSE06, relaxed": -1.8}, "range_in_decades": 0.5}, "250 °C": {"prefactor_THz": 5.4, "log10_of_the_rate_per_second": {"r²SCAN": 2.1, "HSE06": 2.4, "DD-PBE0": 2.4, "HISS": 2.4, "HSE06, relaxed": 2.4}, "range_in_decades": 0.4}, "400 °C": {"prefactor_THz": 5.5, "log10_of_the_rate_per_second": {"r²SCAN": 4.4, "HSE06": 4.7, "DD-PBE0": 4.7, "HISS": 4.7, "HSE06, relaxed": 4.7}, "range_in_decades": 0.3}}}, {"hop": "the vacancy moves", "saddles_on_the_way": 3, "film's_change": {"furthest_move": "O by 2.53 Å", "move_over_0.5_Å": "11 O, 1 Zn, 2 In and 1 W", "bonds_broken": "6 In–O, 1 W–O and 4 Zn–O", "bonds_made": "5 In–O and 3 Zn–O"}, "saddle": {"its_unstable_mode_moves_most": "O", "moving_O's_metals": "W at 2.00 Å (5 O), In at 2.13 Å (5 O), In at 2.19 Å (6 O)", "imaginary_wavenumber_cm⁻¹": 67}, "end": {"metals_about_the_emptied_site": "In3W"}, "end_over_the_start_eV": {"r²SCAN": 1.04, "HSE06": 1.25, "DD-PBE0": 1.26, "HISS": 1.51}, "barrier's_range_across_methods": {"eV": 0.37, "percent_of_their_mean": 26}, "zero-point_change_eV": -0.07, "rates": {"100 °C": {"prefactor_THz": 9000.0, "log10_of_the_rate_per_second": {"r²SCAN": -1.4, "HSE06": -3.7, "DD-PBE0": -3.7, "HISS": -6.4, "HSE06, relaxed": -3.5}, "range_in_decades": 5.0}, "250 °C": {"prefactor_THz": 7600.0, "log10_of_the_rate_per_second": {"r²SCAN": 3.5, "HSE06": 1.9, "DD-PBE0": 1.8, "HISS": -0.1, "HSE06, relaxed": 2.0}, "range_in_decades": 3.6}, "400 °C": {"prefactor_THz": 7100.0, "log10_of_the_rate_per_second": {"r²SCAN": 6.2, "HSE06": 5.0, "DD-PBE0": 4.9, "HISS": 3.4, "HSE06, relaxed": 5.1}, "range_in_decades": 2.8}}, "notes": ["At the end, relaxing in HSE06 led to another structure, with a move of 0.8 Å, so that has no value.", "Its prefactor is unusually large, as the modes are much softer at the saddle. The harmonic rate may be too high, or another of its saddles may limit it."]}]}, {"charge": "0", "start": {"vacant_O_site_in_the_perfect_film": {"its_metals_(and_how_many_O_each_has)": "In at 2.09 Å (5 O), In at 2.09 Å (6 O), In at 2.14 Å (5 O), In at 2.35 Å (7 O)", "Bader_charge_e": -1.27, "electron's_potential_energy_over_the_mean_at_O_eV": -0.51}, "trapped_electrons": {"of_the_highest_filled_level": "In with 3 O has 19% (and gains 0.70 e), In with 5 O has 12% (and gains 0.42 e)", "closest_of_those_metals": "In–In at 3.03 Å, against 3.74 in the perfect film"}}, "search": "14 relaxations at neighbouring places, 19 NEBs and 20 saddles", "hops": [{"hop": "the vacancy moves", "saddles_on_the_way": 3, "film's_change": {"furthest_move": "O by 2.17 Å", "move_over_0.5_Å": "8 O, 1 Zn and 4 In", "bonds_broken": "8 In–O, 1 W–O and 2 Zn–O", "bonds_made": "7 In–O"}, "saddle": {"its_unstable_mode_moves_most": "O", "moving_O's_metals": "In at 2.05 Å (5 O), In at 2.07 Å (5 O), In at 2.39 Å (5 O)", "imaginary_wavenumber_cm⁻¹": 37}, "end": {"trapped_electrons": {"of_the_highest_filled_level": "Zn with 3 O has 17% (and gains 0.40 e), In with 5 O has 16% (and gains 0.51 e)", "closest_of_those_metals": "Zn–In at 2.77 Å, against 4.21 in the perfect film"}, "metals_about_the_emptied_site": "In3W"}, "end_over_the_start_eV": {"r²SCAN": -0.06, "HSE06": -0.15, "DD-PBE0": -0.14, "HISS": -0.21, "HSE06, relaxed": -0.18}, "barrier_eV": {"HSE06": 0.11, "DD-PBE0": 0.12, "HISS": 0.0}, "barrier's_range_across_methods": {"eV": 0.32, "percent_of_their_mean": 227}, "zero-point_change_eV": 0.09, "rates": {"100 °C": {"prefactor_THz": 0.18, "log10_of_the_rate_per_second": {"r²SCAN": 6.9, "HSE06": 9.7, "DD-PBE0": 9.6}, "range_in_decades": 2.8}, "250 °C": {"prefactor_THz": 0.29, "log10_of_the_rate_per_second": {"r²SCAN": 8.4, "HSE06": 10.4, "DD-PBE0": 10.3}, "range_in_decades": 2.0}, "400 °C": {"prefactor_THz": 0.37, "log10_of_the_rate_per_second": {"r²SCAN": 9.2, "DD-PBE0": 10.7}, "range_in_decades": 1.5}}, "notes": ["At the saddle, a run in relaxed HSE06 failed.", "No rate is given where the highest saddle counted, with its zero-point energy, is under 2kT, or where it would pass kT/h, as the theory then fails."]}], "notes": ["The search went on past any minimum in which its electrons stayed on the same two metals, or in the same lone pair of a Sn, Sb or Ge, and counted that as its own site."]}], "note_on_the_runs": "A run of rough relaxations has up to four, with the time of all and the steps of the longest.", "run_times": ["rough r²SCAN relaxations of a search, in our DFT code, 13 runs (154 atoms): 284 to 1,799 s each on 4 vCPUs (AMD EPYC, AMD EPYC 9755, Intel Xeon).", "rough r²SCAN bands, with their saddles and descents, in our DFT code, 88 runs (154 atoms): 161 to 5,600 s each on 4 vCPUs (AMD EPYC, AMD EPYC 9755, Intel Xeon).", "r²SCAN saddle search and single point, in our DFT code, 6 runs (154 atoms): 255 to 1,088 s each on 8 vCPUs (AMD EPYC, Intel Xeon).", "a rough r²SCAN saddle and its descents, in our DFT code (154 atoms): 783 s on 4 vCPUs (Intel Xeon).", "single points in HSE06, DD-PBE0, HISS, with the search for lower states, in our DFT code, 8 runs (154 atoms): 41 to 107 s each on one H100.", "HSE06 saddle search and single point, in our DFT code, 3 runs (154 atoms): 29 to 57 s each on one H100.", "r²SCAN relaxation and single point, in our DFT code, 4 runs (154 atoms): 248 to 820 s each on 8 vCPUs (AMD EPYC, Intel Xeon).", "HSE06 relaxation and single point, in our DFT code, 4 runs (154 atoms): 22 to 24 s each on one H100.", "the whole cell's rough r²SCAN force constants, by finite differences, in our DFT code, 7 runs (154 atoms): 148 to 180 s each on one H100.", "the whole cell's rough r²SCAN force constants, by finite differences, in our DFT code, 2 runs (154 atoms): 2,752 to 4,018 s each on 16 vCPUs (AMD EPYC, Intel Xeon 6975P-C).", "single points in r²SCAN, HSE06, DD-PBE0, HISS, with the search for lower states, in our DFT code, 6 runs (154 atoms): 47 to 120 s each on one H100."]}